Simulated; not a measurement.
{"capacitor": "A film of polar (Pca2₁) Hf₀.₅Zr₀.₅O₂ (001), 8 cation planes thick, at the polar bulk's lattice, between Ti-ended TiN(111) electrodes, polarised upwards, with one O vacancy between cation planes 7 and 8, on a site that is fourfold in the bulk", "model": "It's a periodic stack at 0 K, which starts as one domain with abrupt, coherent interfaces, though the search may move their outermost anions. One slab of the electrode joins the film's top to the next image's bottom, which shorts the capacitor. The cell's area is 79.2 Å², each plane has 6 of the film's cations, and the electrodes are strained onto it. The alloy is one ordered arrangement, with the same composition in every layer, so its gap can differ from a random alloy's. Unless a change is named, the film starts stoichiometric, with each face ending in half of a plane of O, one for each outermost cation. Polarisation is counted from the cubic fluorite's, with every O kept between its two planes of cations.", "method": "Plane-wave PAW DFT in VASP 6.6.1 at 520 eV, with 2 irreducible k-points, Gaussian smearing of 0.15 eV and no spin. For each face the learned potential PET-MAD proposed structures, from a basin-hopping search of the registry and the outermost atoms' places, at one orientation of the electrode. Where it found several low ones, they were ranked by three DFT steps each, in a film of 6 cation planes whose middle was held as in the bulk. The whole stack's atoms and its third cell vector were then relaxed in r²SCAN+rVV10, with PET-MAD proposing the steps. Every other method is a single point on that structure. In that relaxed stack PET-MAD tried 6 anions to take. After three DFT steps its best starts had 0.02 eV, 0.06 eV and 0.00 eV (from the unrelaxed site) over the one that was relaxed in r²SCAN+rVV10, as a neutral cell. The defect repeats every 79 Å² (1.3×10¹⁴ cm⁻²), with its nearest image 5.2 Å away. A defect can trade electrons with the electrodes, and a charged one is then a sheet of charge, which can cost more than a dilute one would. The O goes to O₂ at 0 K, with no zero-point energy or correction of the molecule's binding. Where atoms took each other's sites, the defect is given where it ended. The emptied site is carried with the cation planes beside it. The bands' shifts are those of the electrostatic potential at the cations. A barrier is the distance from the Fermi level to the film's band edge, extrapolated to its outermost cations along the straight line of the electrostatic potential at its middle's atoms, whose slope is the field. In a polar (001) fluorite that line is fitted with a tail from each face, which falls to 31% a plane, so its field is the one that the middle would have without the faces' distortions. r²SCAN+rVV10's edges are those of a crystal that repeats the film's middle, on a Γ-centred mesh and without spin–orbit coupling. A layer's offset is null where it lacks a fifth or more of the bulk's anions.", "known_errors": "These energies have no measured values to be checked against. Faces of nearly the same energy can have very different barriers, and the search can miss a lower one. Between HfO₂, Hf₀.₅Zr₀.₅O₂ and ZrO₂ on one electrode, beyond the usual shift between those films, 30% of the barriers differed by over 0.25 eV (14% of their mean), and the worst by 2.5 eV, which can reverse the change on switching. So such a difference may come from the face that was found, and not from the film or electrode.", "numerical_checks": "The relaxation took 9 DFT points, and left a largest force of 0.030 eV/Å. A single point with spin ended with moments of up to 0.27 µB, on Ti, and an energy 0.113 eV a cell lower.", "the_film's_bulk": {"lattice": "stress-free", "atoms_in_its_cell": 12, "that_cell's_r²SCAN+rVV10_edges_A": [5.245, 5.035, 5.057], "angles_deg": [90.0, 90.0, 90.0], "gaps_eV": {"r²SCAN+rVV10": 4.59, "PBEsol": 4.03, "LDA": 3.97, "RPBE": 4.14, "TASK": 5.33, "HSE06": 5.75}, "the_polar_phase's_r²SCAN+rVV10_polarisation_across_the_film_uC_per_cm2": 54.7, "its_PBEsol_optical_permittivity": 5.22}, "the_electrodes": {"crystal": "rock-salt TiN", "face": "Ti-ended TiN(111)", "r²SCAN+rVV10_bulk_a_b_c_A": [4.222, 4.222, 4.222], "principal_strains_to_fit_the_film_percent": [1.4, 1.2], "atomic_planes": 7, "atoms_in_its_first_plane": {"Ti": 10}}, "energy_to_make_it_eV": {"r²SCAN+rVV10": 5.91, "PBEsol": 5.45, "LDA": 5.97, "RPBE": 4.84, "the_methods_agree_in_sign": "yes", "PBEsol_on_a_finer_k-mesh": 5.48, "r²SCAN+rVV10_with_spin": 5.9}, "without_the_defect": {"outcome": "It stays polar, with 90% of the bulk's polarisation across its middle, though at a face it became distorted.", "r²SCAN+rVV10_barriers_at_the_bottom_and_top_eV": {"for_electrons": [0.93, 0.39], "for_holes": [3.65, 4.19]}, "r²SCAN+rVV10_upward_field_MV_per_cm": -3.1}, "r²SCAN+rVV10_surroundings": {"the_emptied_site": {"height_above_the_bottom_cation_plane_A": 16.33, "its_nearest_atoms_before_A": "Zr 2.09; Hf 2.13; Zr 2.14; Hf 2.17; O 2.49; O 2.51; O 2.53; O 2.55", "and_after_A": "Zr 1.97; Hf 1.97; Zr 2.11; Hf 2.13; O 2.36; O 2.43; O 2.45; O 2.48"}, "electrons_that_the_electrode's_own_atoms_gain_at_the_bottom_and_top_by_Bader": [-0.03, -0.05], "cation_planes_from_the_bottom": {"height_A": [0.0, 2.49, 5.03, 7.56, 10.09, 12.62, 15.13, 17.4], "cations'_offset_above_their_layer's_anions_A": [null, 0.26, 0.27, 0.27, 0.27, 0.27, 0.18, null], "that_offset_in_the_bulk_A": [0.29, 0.29, 0.29, 0.29, 0.29, 0.29, 0.29, 0.29], "states_at_the_Fermi_level_per_eV_and_cation": [0.23, 0.013, 0.0018, 0.0004, 0.0018, 0.025, 0.14, 0.4], "cations'_mean_Bader_charge_e": [2.19, 2.67, 2.67, 2.67, 2.67, 2.64, 2.43, 1.84], "that_offset_without_the_defect_A": [null, 0.25, 0.26, 0.26, 0.26, 0.26, 0.18, null], "the_defect's_shift_of_the_bands_against_the_Fermi_level_eV": [0.0, 0.01, 0.03, 0.06, 0.08, 0.11, 0.26, 0.22]}}, "r²SCAN+rVV10_structure": {"formula": "O95Hf24Zr24Ti40N30", "cell_A": [[5.245, 0.0, 0.0], [0.005, 15.105, 0.0], [0.961, -7.417, 29.905]], "only_these_atoms_are_printed": "those within 4.5 Å of the defect", "the_emptied_site_x_y_z_A": [1.02, 13.74, 16.33], "atoms_x_y_z_A": "Hf 0.25 12.60 12.62; Zr 2.84 14.92 12.73; O 1.90 1.56 13.22; O 2.00 11.63 13.31; O 4.65 10.89 13.38; O 4.49 1.01 13.53; O 4.00 13.48 13.88; O 1.20 13.98 13.90; Zr 2.61 2.31 15.01; Hf 5.16 9.89 15.15; Zr 2.49 12.77 15.18; Hf 4.89 14.91 15.19; O 1.22 11.29 16.01; O 1.03 1.15 16.05; O 3.90 11.27 16.08; O 3.77 1.24 16.45; O 3.91 13.73 16.61; Zr 2.25 14.97 17.25; Hf 0.04 12.38 17.37; Hf 5.15 2.54 17.41; Zr 2.66 10.15 17.52; O 0.92 10.77 18.67; O 3.57 12.04 18.72; O 0.91 13.70 18.75; O 0.90 1.39 18.78; O 3.44 0.00 18.96; Ti 1.77 12.13 20.07; Ti 4.35 13.62 20.09; Ti 1.69 0.04 20.14"}, "run_times": ["r²SCAN+rVV10 relaxation of the film's bulk crystal in VASP (12 atoms): 974 s on 32 vCPUs (AMD EPYC).", "r²SCAN+rVV10, PBEsol, LDA, RPBE, TASK band edges of the film's bulk crystal in VASP (12 atoms): 110 s on 32 vCPUs (AMD EPYC).", "HSE06 band edges of the film's bulk crystal in VASP (12 atoms): 2,856 s on 32 vCPUs (AMD EPYC).", "r²SCAN+rVV10 Berry phases and PBEsol optical permittivity of the film's bulk crystal in VASP (12 atoms): 1,084 s on 32 vCPUs (AMD EPYC).", "r²SCAN+rVV10 relaxation of an electrode's bulk crystal in VASP (8 atoms): 752 s on 16 vCPUs (AMD EPYC).", "r²SCAN+rVV10 relaxation and single points of a molecule in VASP (2 atoms): 313 s on 16 vCPUs (AMD EPYC).", "search for an interface's structure with the learned potential PET-MAD, 2 runs (142 atoms): 795 to 835 s each on 32 vCPUs (AMD EPYC).", "first relaxation of a capacitor with the learned potential PET-MAD, 8 runs (178 to 214 atoms): 18 to 47 s each on 8 vCPUs (AMD EPYC, Intel Xeon).", "r²SCAN+rVV10 relaxation of a capacitor in VASP, with steps from PET-MAD, 13 runs (178 to 214 atoms): 3,230 to 9,263 s each on 32 vCPUs (AMD EPYC, Intel Xeon).", "search for a defect's site with the learned potential PET-MAD (214 atoms): 91 s on 32 vCPUs (Intel Xeon).", "r²SCAN+rVV10 single point of a capacitor in VASP, with Bader charges by critic2, 2 runs (213 to 214 atoms): 2,304 to 2,504 s each on 32 vCPUs (AMD EPYC).", "PBEsol, LDA, RPBE single points of a capacitor in VASP, 2 runs (213 to 214 atoms): 2,857 to 3,528 s each on 32 vCPUs (AMD EPYC, Intel Xeon).", "PBEsol single point of a capacitor in VASP, 2 runs (213 to 214 atoms): 2,013 to 3,536 s each on 32 vCPUs (AMD EPYC).", "r²SCAN+rVV10 single point of a capacitor with spin in VASP, 2 runs (213 to 214 atoms): 5,456 to 5,934 s each on 32 vCPUs (AMD EPYC).", "TASK single point of a capacitor in VASP (214 atoms): 1,863 s on 32 vCPUs (AMD EPYC).", "r²SCAN+rVV10 band edges and Berry phase of a crystal that repeats the film's middle in VASP (12 atoms): 80 s on 32 vCPUs (AMD EPYC)."]}